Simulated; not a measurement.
{"formula": "LuCmSe3", "space_group": "Cmcm", "property": "altermagnetism and spin splitting", "method": {"name": "r²SCAN+rVV10", "program": "dft", "known_error": "Its classing of a given order agreed with a second analysis for all 137 antiferromagnets in our tests, so it is as sure as the calculated order and structure."}, "notes": ["These values belong to the calculated collinear order, which may well not be the real one, and another order would have others.", "The values leave out spin–orbit coupling.", "The remaining notes are on the crystal's structure and ground state.", "Nearly all the compounds of Cm from which the hull is built are copies of like elements' compounds, so a missing competing phase is likelier than usual.", "r²SCAN+rVV10 can choose the wrong magnetic order, or give one to a crystal that really has none."], "caution": "The crystal's structure or ground state is in some doubt; see the notes after the results.", "structure": {"cell": {"a": 3.962, "b": 12.946, "c": 9.858}, "sites": [["Lu", "4a", 0, 0, 0], ["Cm", "4c", 0, 0.2508, 0.25], ["Se", "4c", 0, 0.9118, 0.25], ["Se", "8f", 0, 0.3558, 0.5639]], "relaxed_in": "r²SCAN+rVV10", "starting_structure": "a guess, made by putting other elements into another crystal's structure, with its cell estimated from like compounds, by learned potentials and a fit to DFT's volumes"}, "values": {"is_altermagnet": false, "largest_spin_moment_within_a_sphere_μB": 6.76}, "ground_state": {"method": "r²SCAN+rVV10", "program": "dft", "energy_above_hull_meV_per_atom": 0, "magnetic_order": "antiferromagnetic", "kind_of_order_is_decided_in_this_method": false}, "notes_on_the_results": {"notes": ["In the calculated order, spins are parallel out to 5.31 Å, and opposed in all of the Cm–Cm pairs at 6.77 Å and in none at 7.72 Å. The real crystal's pattern can be another.", "It isn't an altermagnet, since a translation takes one spin's atoms to the other's, which makes the two spins' bands the same at every k-point. None of the orders that were searched is one.", "The remaining notes are on the crystal's structure and ground state.", "The magnetic order is undecided, since the lowest states are too close to rank with confidence.", "The gap depends on the order: in r²SCAN+rVV10 and on the same k-points, another state, with a net moment of 7.0 μB per formula unit, has a gap that is 0.09 eV narrower.", "The ground state's band edges weren't searched for again with spin–orbit coupling, so its gap with that may be too wide.", "At its size, the gap in r²SCAN+rVV10 is typically 20 to 40% too narrow, by our tests, and can be under half the real one."]}}